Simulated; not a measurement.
{"property": "how strain changes a point defect's energies", "host": "polar Hf0.5Zr0.5O2 with its cations ordered", "formula": "HfZrO4", "defect": "Si on a site of Hf paired with W on a site of Hf", "symbol": "Si_Hf–W_Hf", "method": "Plane-wave PAW DFT, in a supercell of 144 sites with one k-point away from Γ, Gaussian smearing of 0.01 eV and no symmetry, at 0 K and without vibrations, dispersion or spin–orbit coupling. Each charge starts from its own lowest site, structure and spin, which a search of many sites, rebonded shapes and random moves had found in r²SCAN and HSE06, without strain and with an older build. HSE06 relaxed the atoms to 0.005 eV/Å without strain, and to 0.01 at each strain of the series. DD-r²SCAN and r²SCAN each moved the atoms again, without strain. Each method has its own lattice and elastic constants, and its cutoff's middle is 510 eV in HSE06, 570 eV in DD-r²SCAN and 570 eV in r²SCAN. DD-r²SCAN is a dielectric-dependent global hybrid on r²SCAN, whose 20.5% of exact exchange is the inverse of r²SCAN's optical permittivity. Each relaxed cell was searched for lower electronic states, with an open shell's net spin held. A strained one starts from the unstrained structure and magnetic order, so another form may come lower under strain. Dipoles come from the stress less the perfect supercell's, averaged over the defect's own symmetry. Charged formation energies have Kumagai and Oba's correction, with r²SCAN's static permittivity and its slope in the strain. Their dipoles take the band edge's own slope, in place of the program's estimated offset.", "known_error": "Against measurements, and as a share of their mean size, HSE06 missed the volumes of 12 dopants in Si, Ge, GaAs and diamond by 20% on average, the pressure shifts of 16 levels in Si, Ge, GaAs and InP by 19%, and the traceless dipoles of 6 defects in Si and diamond by 26%, with every clear sign right. Most of those levels' shifts are largely the band's own. No other host was checked, and so no oxide or nitride.", "definitions": "Strain and stress are positive in tension. The conventional cell's a lies along x and its b in the plane of x and y, and tensors are listed as xx, yy, zz, yz, xz and xy. The elastic dipole is minus the formation energy's slope in the strain, with the atoms' chemical potentials fixed. The relaxation volume is that energy's slope in the pressure, where 1 Å³ is 6.24 meV/GPa. It's the crystal's change of volume at a fixed number of sites. An atom's listed neighbours are only its nearest, and may leave out bonds that are over about a tenth longer. A charged defect's values depend on where its electrons go, and have the Fermi level tied to the valence band's top unless they name the conduction band. Where a strain splits either edge, dipoles and slopes take its mean, while the series takes the highest valence state and the lowest conduction one. Under biaxial strain the crystal is a film on the named plane with a free face, and under uniaxial stress a bar along the named direction with free sides, both by linear elasticity. The values hold only for the printed form and its copies under the host's symmetry. Any form on an unlike site or along an unlike bond wasn't strained, though it can lie close in energy and have slopes of the other sign.", "notes": ["By the search it can also take the charge -6, -3, -1 and +3, at which it wasn't strained.", "All the methods share a supercell and k-point that needn't have the host's symmetry. Where an unpaired electron has nearly equal orbitals to choose from, that can pick one or turn the dipole.", "At a volume change of +1.5% in HSE06, the charge +2 may have changed its form, as an atom moved 0.42 Å.", "At a biaxial strain of -2% in HSE06, the charge +2 may have changed its form, as an atom moved 0.48 Å and its energy is 64 meV lower than the stresses account for.", "At a biaxial strain of +1% in HSE06, the charge +2 may have changed its form, as an atom moved 0.42 Å.", "At a biaxial strain of +2% in HSE06, the charge +2 may have changed its form, as an atom moved 0.45 Å.", "At a volume change of +1.5% in HSE06, the charge +1 may have changed its form, as an atom moved 0.31 Å.", "At a biaxial strain of -2% in HSE06, the charge +1 may have changed its form, as an atom moved 0.50 Å and its energy is 91 meV lower than the stresses account for.", "At a biaxial strain of +1% in HSE06, the charge +1 may have changed its form, as an atom moved 0.32 Å.", "At a biaxial strain of +2% in HSE06, the charge +1 may have changed its form, as an atom moved 0.37 Å.", "At a biaxial strain of -2% in HSE06, the charge 0 may have changed its form, as an atom moved 0.50 Å and its energy is 129 meV lower than the stresses account for.", "At a biaxial strain of +2% in HSE06, the charge 0 may have changed its form, as an atom moved 0.34 Å.", "In HSE06 the relaxation volume of the charge +2 is -2.6 Å³ by the energies at the two pressures, against -4.4 by the stress, so it's unsure or changes quickly with the volume."], "host_crystal": {"space_group": "Pc", "a_b_c_Å": {"HSE06": [5.256, 5.046, 5.072], "DD-r²SCAN": [5.242, 5.034, 5.059], "r²SCAN": [5.265, 5.051, 5.078]}, "β_in_HSE06_degrees": 90.2, "volume_per_atom_Å3": {"HSE06": 11.21, "DD-r²SCAN": 11.13, "r²SCAN": 11.25}, "bulk_modulus_GPa": {"HSE06": 215, "DD-r²SCAN": 227, "r²SCAN": 214}, "elastic_constants_in_HSE06_GPa": {"C11": 370, "C12": 141, "C13": 105, "C22": 415, "C23": 132, "C25": 3, "C33": 406, "C35": 3, "C44": 95, "C46": -2, "C55": 88, "C66": 130}, "band_gap_eV": {"HSE06": 5.63, "DD-r²SCAN": 6.36, "r²SCAN": 4.47}, "gap_under_pressure_meV_per_GPa": {"HSE06": 10.9, "DD-r²SCAN": 13.5, "r²SCAN": 13.0}, "dipole_to_add_per_unit_charge_for_the_conduction_band_in_HSE06_eV": [-0.3, 3.6, 4.3, 0.0, 0.6, 0.0]}, "states": [{"charge": 2, "net_spin_μB": 0, "structure_in_HSE06": {"point_group_within_0.1_Å": "1", "in_words": "One W has 6 O at 1.84 to 2.07 Å and 1 O at 2.24 Å, and lies on a site of Hf, which in the perfect crystal has 7 neighbours at a mean 2.15 Å. One Si has 4 O at 1.64 to 1.69 Å, and lies 0.64 Å from a site of Hf, which in the perfect crystal has 7 neighbours at a mean 2.15 Å. The host's other largest moves are O by 0.66 Å, O by 0.48 Å and O by 0.37 Å.", "nearest_atoms_Å": ["Si 1.51 1.40 -0.10", "W -1.51 -1.40 0.10", "O 0.33 2.37 -0.70", "O 2.92 2.06 -0.70", "O 1.78 0.02 -1.03", "O 1.66 1.82 1.52", "O -2.32 -2.93 -0.54", "O -0.78 -0.41 -1.27", "O -2.81 -0.56 1.27", "O -1.00 -2.45 1.75", "O -0.34 -0.19 1.22", "O 0.20 -2.40 -0.51", "O -3.16 -0.48 -1.12"]}, "Bader_charges_and_volumes_in_HSE06": "W +3.26 e and 8.4 Å³; Si +3.28 e and 3.1 Å³; the perfect host's Hf +2.78 e and 9.7 Å³; the perfect host's O -1.38 e and 11.9 Å³; the perfect host's Zr +2.74 e and 9.8 Å³", "elastic_dipole_eV": {"HSE06": [6.1, -11.1, -14.9, -5.7, 2.6, 5.1], "DD-r²SCAN": [5.1, -11.6, -15.5, -5.7, 2.3, 5.3], "r²SCAN": [6.3, -9.8, -14.0, -5.5, 2.4, 4.9]}, "relaxation_volume_Å3": {"HSE06": -4.4, "DD-r²SCAN": -5.0, "r²SCAN": -4.1}, "relaxation_volume_with_the_Fermi_level_at_the_conduction_band_Å3": {"HSE06": -0.9, "DD-r²SCAN": -0.7, "r²SCAN": 0.1}, "slopes_of_the_formation_energy": {"meV_per_%_of_biaxial_strain": {"(0 0 1)": {"HSE06": -37, "DD-r²SCAN": -28, "r²SCAN": -49}}, "meV_per_%_of_strain_under_uniaxial_stress": {"[1 0 0]": {"HSE06": -118, "DD-r²SCAN": -113, "r²SCAN": -117}}}}, {"charge": 1, "net_spin_μB": 1, "structure_in_HSE06": {"point_group_within_0.04_Å": "1", "in_words": "One W has 6 O at 1.87 to 2.08 Å and 1 O at 2.33 Å, and lies on a site of Hf, which in the perfect crystal has 7 neighbours at a mean 2.15 Å. One Si has 4 O at 1.64 to 1.69 Å, and lies 0.64 Å from a site of Hf, which in the perfect crystal has 7 neighbours at a mean 2.15 Å. The host's other largest moves are O by 0.66 Å, O by 0.50 Å and O by 0.37 Å. The largest moments, in μB, are 0.76 on W.", "nearest_atoms_Å": ["Si 1.50 1.42 -0.10", "W -1.50 -1.42 0.10", "O 0.32 2.39 -0.70", "O 2.90 2.08 -0.70", "O 1.77 0.03 -1.03", "O 1.65 1.85 1.51", "O -0.79 -0.41 -1.30", "O -2.40 -2.99 -0.66", "O -0.99 -2.44 1.75", "O -2.88 -0.54 1.31", "O 0.18 -2.44 -0.58", "O -0.37 -0.12 1.28", "O -3.19 -0.42 -1.15"]}, "Bader_charges_and_volumes_in_HSE06": "W +2.91 e and 9.6 Å³; Si +3.28 e and 3.1 Å³", "elastic_dipole_eV": {"HSE06": [5.4, -6.5, -11.0, -4.4, 3.1, 4.5], "DD-r²SCAN": [4.8, -6.6, -11.1, -4.3, 2.8, 4.7], "r²SCAN": [5.6, -5.3, -10.2, -4.2, 2.7, 4.4]}, "relaxation_volume_Å3": {"HSE06": -2.7, "DD-r²SCAN": -2.9, "r²SCAN": -2.3}, "relaxation_volume_with_the_Fermi_level_at_the_conduction_band_Å3": {"HSE06": -1.0, "DD-r²SCAN": -0.8, "r²SCAN": -0.2}, "slopes_of_the_formation_energy": {"meV_per_%_of_biaxial_strain": {"(0 0 1)": {"HSE06": -53, "DD-r²SCAN": -49, "r²SCAN": -64}}, "meV_per_%_of_strain_under_uniaxial_stress": {"[1 0 0]": {"HSE06": -91, "DD-r²SCAN": -88, "r²SCAN": -91}}}}, {"charge": 0, "net_spin_μB": 2, "structure_in_HSE06": {"point_group_within_0.04_Å": "1", "in_words": "One W has 6 O at 1.97 to 2.13 Å and 1 O at 2.35 Å, and lies on a site of Hf, which in the perfect crystal has 7 neighbours at a mean 2.15 Å. One Si has 4 O at 1.64 to 1.70 Å, and lies 0.64 Å from a site of Hf, which in the perfect crystal has 7 neighbours at a mean 2.15 Å. The host's other largest moves are O by 0.62 Å, O by 0.40 Å and O by 0.37 Å. The largest moments, in μB, are 1.51 on W.", "nearest_atoms_Å": ["Si 1.50 1.41 -0.11", "W -1.50 -1.42 0.11", "O 0.33 2.40 -0.71", "O 2.91 2.09 -0.72", "O 1.66 1.85 1.50", "O 1.82 0.02 -1.03", "O -0.72 -0.32 -1.32", "O -0.96 -2.46 1.78", "O -2.42 -3.08 -0.67", "O -2.93 -0.50 1.31", "O -0.34 -0.10 1.29", "O 0.18 -2.48 -0.66", "O -3.18 -0.42 -1.19"]}, "Bader_charges_and_volumes_in_HSE06": "W +2.53 e and 10.9 Å³; Si +3.27 e and 3.2 Å³", "elastic_dipole_eV": {"HSE06": [5.3, -1.5, -6.2, -4.3, 3.0, 5.2], "DD-r²SCAN": [5.0, -1.1, -5.8, -4.2, 2.7, 5.4], "r²SCAN": [5.5, -0.7, -5.6, -4.3, 2.5, 5.1]}, "relaxation_volume_Å3": {"HSE06": -0.4, "DD-r²SCAN": -0.4, "r²SCAN": -0.1}, "slopes_of_the_formation_energy": {"meV_per_%_of_biaxial_strain": {"(0 0 1)": {"HSE06": -74, "DD-r²SCAN": -74, "r²SCAN": -82}}, "meV_per_%_of_strain_under_uniaxial_stress": {"[1 0 0]": {"HSE06": -68, "DD-r²SCAN": -64, "r²SCAN": -67}}}}], "levels": [{"transition": "(+2/+1)", "above_the_valence_band_eV": {"HSE06": 3.29, "DD-r²SCAN": 3.59, "r²SCAN": 2.67}, "growth_of_its_distance_from_the_valence_band_meV_per_GPa": {"HSE06": 11, "DD-r²SCAN": 13, "r²SCAN": 11}, "growth_of_its_distance_from_the_conduction_band_meV_per_GPa": {"HSE06": 0, "DD-r²SCAN": 1, "r²SCAN": 2}}, {"transition": "(+1/0)", "above_the_valence_band_eV": {"HSE06": 3.88, "DD-r²SCAN": 4.17, "r²SCAN": 3.17}, "growth_of_its_distance_from_the_valence_band_meV_per_GPa": {"HSE06": 14, "DD-r²SCAN": 16, "r²SCAN": 14}, "growth_of_its_distance_from_the_conduction_band_meV_per_GPa": {"HSE06": -3, "DD-r²SCAN": -2, "r²SCAN": -1}}], "agreement_of_the_methods": "Each of the defect's volumes and slopes has 3 methods. Of the 12 that aren't close to zero, they differ on the sign of 1 (the volume of the charge +2 at the conduction band), and their range is a median 17% of the largest size. They agree on the order of the charges' volumes.", "series_in_HSE06": {"hydrostatic_pressure": {"volume_change_%": [-1.5, 0.0, 1.5], "pressure_GPa": [3.38, 0.0, -3.06], "band_gap_eV": [5.668, 5.627, 5.598], "charge_+2": {"change_in_formation_energy_meV": [-101, 0, 4], "the_same_at_the_conduction_band_meV": [-19, 0, -53], "mean_distance_from_W_to_its_5_nearest_O_Å": [1.937, 1.935, 1.906], "mean_distance_from_Si_to_its_4_nearest_O_Å": [1.671, 1.668, 1.665]}, "charge_+1": {"change_in_formation_energy_meV": [-69, 0, 4], "the_same_at_the_conduction_band_meV": [-27, 0, -24], "mean_distance_from_W_to_its_6_nearest_O_Å": [2.003, 2.005, 1.987], "mean_distance_from_Si_to_its_4_nearest_O_Å": [1.671, 1.667, 1.664]}, "charge_0": {"change_in_formation_energy_meV": [-22, 0, -4], "mean_distance_from_W_to_its_6_nearest_O_Å": [2.059, 2.063, 2.066], "mean_distance_from_Si_to_its_4_nearest_O_Å": [1.677, 1.671, 1.668]}, "(+2/+1)_above_the_valence_band_eV": [3.318, 3.285, 3.285], "(+1/0)_above_the_valence_band_eV": [3.922, 3.876, 3.868]}, "biaxial_strain_on_(0 0 1)": {"strain_%": [-2.0, -1.0, 0.0, 1.0, 2.0], "stress_GPa": [-10.21, -4.89, 0.0, 4.36, 8.01], "volume_change_per_unit_strain": 1.42, "band_gap_eV": [5.648, 5.638, 5.627, 5.625, 5.643], "rise_of_the_valence_top_beyond_its_mean_slope_meV": [0, -1, 0, -4, -19], "charge_+2": {"change_in_formation_energy_meV": [-163, 8, 0, -149, -419], "the_same_at_the_conduction_band_meV": [-121, 30, 0, -153, -386], "mean_distance_from_W_to_its_5_nearest_O_Å": [1.963, 1.943, 1.935, 1.901, 1.898], "mean_distance_from_Si_to_its_4_nearest_O_Å": [1.784, 1.673, 1.668, 1.663, 1.662]}, "charge_+1": {"change_in_formation_energy_meV": [-174, 21, 0, -138, -379], "the_same_at_the_conduction_band_meV": [-152, 32, 0, -139, -363], "mean_distance_from_W_to_its_6_nearest_O_Å": [2.016, 2.005, 2.005, 1.985, 1.987], "mean_distance_from_Si_to_its_4_nearest_O_Å": [1.791, 1.673, 1.667, 1.663, 1.661]}, "charge_0": {"change_in_formation_energy_meV": [-179, 42, 0, -105, -301], "mean_distance_from_W_to_its_6_nearest_O_Å": [2.067, 2.061, 2.063, 2.062, 2.048], "mean_distance_from_Si_to_its_4_nearest_O_Å": [1.799, 1.68, 1.671, 1.666, 1.662]}, "(+2/+1)_above_the_valence_band_eV": [3.275, 3.298, 3.285, 3.297, 3.325], "(+1/0)_above_the_valence_band_eV": [3.871, 3.897, 3.876, 3.909, 3.955]}, "uniaxial_stress_along_[1 0 0]": {"strain_%": [-1.0, 0.0, 1.0], "stress_GPa": [-3.24, 0.0, 2.98], "volume_change_per_unit_strain": 0.55, "band_gap_eV": [5.607, 5.627, 5.648], "charge_+2": {"change_in_formation_energy_meV": [109, 0, -133], "the_same_at_the_conduction_band_meV": [69, 0, -91], "mean_distance_from_W_to_its_5_nearest_O_Å": [1.941, 1.935, 1.925], "mean_distance_from_Si_to_its_4_nearest_O_Å": [1.668, 1.668, 1.667]}, "charge_+1": {"change_in_formation_energy_meV": [80, 0, -110], "the_same_at_the_conduction_band_meV": [60, 0, -88], "mean_distance_from_W_to_its_6_nearest_O_Å": [2.007, 2.005, 1.986], "mean_distance_from_Si_to_its_4_nearest_O_Å": [1.668, 1.667, 1.666]}, "charge_0": {"change_in_formation_energy_meV": [57, 0, -79], "mean_distance_from_W_to_its_6_nearest_O_Å": [2.064, 2.063, 2.061], "mean_distance_from_Si_to_its_4_nearest_O_Å": [1.672, 1.671, 1.67]}, "(+2/+1)_above_the_valence_band_eV": [3.257, 3.285, 3.309], "(+1/0)_above_the_valence_band_eV": [3.853, 3.876, 3.906]}}, "run_times": ["HSE06 relaxation and search for lower states of the perfect supercell, in the DFT code (144 atoms): 38 s on one H100.", "HSE06 relaxation and search for lower states, in the DFT code, 6 runs (144 atoms): 39 to 51 s each on one H100.", "HSE06 relaxations and searches for lower states under strain of the perfect supercell, in the DFT code, 2 runs (144 atoms): 71 to 140 s each on one H200.", "HSE06 relaxations and searches for lower states under strain of the perfect supercell, in the DFT code (144 atoms): 72 s on one H100.", "HSE06 relaxations and searches for lower states under strain, in the DFT code, 3 runs (144 atoms): 267 to 351 s each on one H100.", "DD-r²SCAN relaxation and search for lower states of the perfect supercell, in the DFT code (144 atoms): 51 s on one H100.", "DD-r²SCAN relaxation and search for lower states, in the DFT code, 3 runs (144 atoms): 51 to 63 s each on one H100.", "r²SCAN relaxation and search for lower states of the perfect supercell, in the DFT code (144 atoms): 185 s on 8 vCPUs (AMD EPYC).", "r²SCAN relaxation and search for lower states, in the DFT code, 3 runs (144 atoms): 328 to 485 s each on 8 vCPUs (AMD EPYC 9755)."]}